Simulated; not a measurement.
{"formula": "Cs2LiCrH6", "space_group": "P-3m1", "property": "Bader charges", "method": {"name": "r²SCAN, with Bader's analysis of the density", "program": "our DFT code", "known_error": "In our tests on over 100 crystals, our DFT code's and VASP's mean charges of an element differed by 0.01 e in the median, and by about 0.3 e at most, in perchlorates, where our DFT code's match a calculation with all the electrons."}, "notes": ["A Bader charge is not an oxidation state: in a salt it's usually smaller, and in an alloy it also counts how the atoms share the space.", "Our own script averages the atoms' charges, and gives any maximum of the density on a bond between two like atoms of a non-metal or metalloid to those atoms.", "The remaining notes are on the crystal's structure and ground state.", "r²SCAN can choose the wrong magnetic order, or give one to a crystal that really has none."], "caution": "The crystal's structure or ground state is in some doubt; see the notes after the results.", "values": {"mean_charges_e": {"Cs": 0.81, "Li": 0.87, "Cr": 1.22, "H": -0.62}, "mean_basin_volumes_Å3": {"Cs": 38.9, "Li": 3.5, "Cr": 11.2, "H": 12.9}}, "structure": {"cell": {"a": 6.257, "c": 5.012}, "sites": [["Cs", "2d", "1/3", "2/3", 0.2352], ["Li", "1a", 0, 0, 0], ["Cr", "1b", 0, 0, 0.5], ["H", "6i", 0.1274, 0.8726, 0.7139]], "relaxed_in": "r²SCAN", "starting_structure": "a guess, made by putting other elements into another crystal's structure, and relaxing or resizing it with learned potentials"}, "ground_state": {"method": "r²SCAN", "program": "our DFT code", "energy_above_hull_meV_per_atom": 0, "magnetic_order": "antiferromagnetic"}, "notes_on_the_results": {"notes": ["The remaining notes are on the crystal's structure and ground state.", "Without a U, the gap in r²SCAN of a compound with moments on an open d shell can be several times too narrow."]}, "run_times": {"this_property": ["Our DFT code, r²SCAN single point with Bader charges (20 atoms, 144 k-points, spin-polarised): 16 s on 16 vCPUs (Intel Xeon)."]}}